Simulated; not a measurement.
{"formula": "RaBe3O4", "space_group": "P-62c", "property": "orbital make-up of the electronic states", "method": {"name": "r²SCAN, with Löwdin's projections of the states", "program": "our DFT code", "known_error": "In our tests on 61 crystals, our DFT code and VASP agreed within 0.05 eV on a centre and 1 point on a share nine times in ten, but another choice of orbitals often changes a share by 10 to 60% of itself, and typically moves a centre by 0.1 eV, or by 0.3 for an early metal's d and 0.7 for a metal's p."}, "notes": ["Our DFT code projects the states on free atoms' orbitals, made orthogonal by Löwdin's method, and our own script averages over energy, so counts and shares are approximate.", "A shell's centre is the mean energy of the middle 80% of its filled states, over all its element's atoms, and its marks are the means around their 10% and 90% points. Its count includes its share of the bonds, so a formally empty shell has one too.", "What a shell has below the lowest energy that is counted, as in the 2s bands of N, O and F, is left out, so its count can be short.", "Energies are from the valence-band top, and states are counted down to −12 eV. A shell may have gaps between its marks, so its centre is a mean and needn't be a level. Weight in a distant band can pull a mark far out, and the centre too.", "The shares of the highest filled and the lowest empty state are means over any states that are degenerate with them. Those within 0.3 eV can differ, since a flatter band nearby can outweigh that state.", "The empty d shell of Ra is projected on for the shares, and not for the counts.", "The d shell of Ra is wide enough to take in part of the neighbours' states, so its weight in the filled states can be too high.", "The values leave out spin–orbit coupling.", "The remaining notes are on the crystal's structure and ground state.", "Nearly all the compounds of Ra from which the hull is built are copies of like elements' compounds, so a missing competing phase is likelier than usual.", "The gap in r²SCAN is typically 20 to 30% too narrow, by our tests.", "With spin–orbit coupling a gap in r²SCAN is usually too narrow, so it needn't be nearer the real one than the gap without."], "caution": "Some of these results are doubtful; see the notes after them.", "structure": {"cell": {"a": 4.69, "c": 9.409}, "sites": [["Ra", "2c", "1/3", "2/3", 0.25], ["Be", "2a", 0, 0, 0], ["Be", "4f", "1/3", "2/3", 0.5704], ["O", "2d", "2/3", "1/3", 0.25], ["O", "6g", 0.332, 0, 0]], "relaxed_in": "r²SCAN", "starting_structure": "a guess, made by putting other elements into another crystal's structure, with its cell estimated from like compounds, by learned potentials and a fit to DFT's volumes"}, "values": {"filled_shells": {"O 2p": {"electrons_per_atom": 5.1, "centre_eV": -2.5, "lower_mark_eV": -5.0, "upper_mark_eV": -0.7}}, "shares_within_0.3_eV_of_the_valence_band_top_percent": {"O 2p": 88, "Ra 6d": 2, "the rest": 10}, "shares_within_0.3_eV_of_the_conduction_band_bottom_percent": {"Ra 6d": 17, "O 2p": 6, "the rest": 77}, "shares_of_the_highest_filled_state_percent": {"O 2p": 90, "the rest": 10}, "shares_of_the_lowest_empty_state_percent": {"Ra 6d": 16, "O 2p": 3, "the rest": 81}}, "ground_state": {"method": "r²SCAN", "program": "our DFT code", "energy_above_hull_meV_per_atom": 10, "magnetic_order": "none"}, "notes_on_the_results": {"notes": ["The rest of the states lies in shells that aren't named, such as most elements' outer s, or in no orbital, as between the atoms. At the conduction-band bottom it is so large that the named shells are a poor description. Most metals' empty p shells aren't projected on, so their neighbours' counts and shares take in part of that weight."]}, "run_times": {"this_property": ["Our DFT code, r²SCAN single point with density of states, 2 runs (16 atoms, 108 k-points, 1,176-point k-mesh for the density of states): 15 to 19 s each on 16 vCPUs.", "Of these, the runs added for the analysis of the shells (methods run: r²SCAN) used 5.1 vCPU-minutes.", "Of these, the runs added for the analysis of the band edges (methods run: r²SCAN) used 4.0 vCPU-minutes.", "A calculation may also rest on runs that weren't added for it."]}}